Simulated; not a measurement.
{"formula": "InCr5Se8", "space_group": "Cm", "property": "surface energy and band edges", "of": {"face": "(0 1 0)", "termination": "InCr5Se8, with InCr5Se8 at 1.83 Å beneath it as cut"}, "method": {"name": "r²SCAN on a slab", "program": "dft"}, "notes": ["The slab is bare and stoichiometric. A learned potential (PET-OMat) chose its cut and starting positions, from which r²SCAN relaxed it, with its middle held.", "The remaining notes are on the crystal's structure and ground state.", "r²SCAN can choose the wrong magnetic order, or give one to a crystal that really has none."], "caution": "Some of these results are doubtful; see the notes after them.", "values": {"surface_energy_J_per_m2": null, "ionisation_energy_eV": null, "electron_affinity_eV": null}, "structure": {"cell": {"a": 19.065, "b": 3.656, "c": 9.079, "beta": 105.31}, "sites": [["In", "2a", 0, 0, 0], ["Cr", "2a", 0.1276, 0, 0.4666], ["Cr", "2a", 0.1737, 0, 0.8247], ["Cr", "2a", 0.4682, 0, 0.4909], ["Cr", "2a", 0.7649, 0, 0.1588], ["Cr", "2a", 0.8127, 0, 0.5198], ["Se", "2a", 0.045, 0, 0.6417], ["Se", "2a", 0.2318, 0, 0.3382], ["Se", "2a", 0.2973, 0, 0.0021], ["Se", "2a", 0.3867, 0, 0.6706], ["Se", "2a", 0.5531, 0, 0.314], ["Se", "2a", 0.6394, 0, 0.9819], ["Se", "2a", 0.7078, 0, 0.6492], ["Se", "2a", 0.8924, 0, 0.3397]], "relaxed_in": "r²SCAN", "starting_structure": "a guess, made by putting other elements into another crystal's structure, and relaxing or resizing it with learned potentials", "slab": {"atoms": 126, "thickness_A": 16.5, "surface_cell": {"a": 9.08, "b": 18.83, "gamma": 77.6}}}, "ground_state": {"method": "r²SCAN", "program": "dft", "energy_above_hull_meV_per_atom": 15, "magnetic_order": "ferromagnetic"}, "notes_on_the_results": {"notes": ["More than 3.5 Å below the face, neighbouring atoms move 1.3 Å against each other as the slab relaxes, so it may no longer be a piece of this crystal. So its figures are unreliable, and none is given as a value.", "The cut breaks 12.0 Cr–Se (2.49 to 2.66 Å) and 3.6 In–Se (3.26 to 3.68 Å) bonds per nm², besides 1.2 In–In (3.66 Å) contacts, for the two new faces together.", "The remaining notes are on the crystal's structure and ground state.", "The gap depends on the magnetic order: on the k-points of the final runs in r²SCAN, an order with opposed spins at +3.2 meV per Cr has a gap about 0.4 eV wider than the given order's.", "Without a U, the gap in r²SCAN of a compound with moments on an open d shell can be several times too narrow."], "on_the_method": {"known_error": "None applies, since it gives no value."}}, "run_times": {"this_property": ["The learned potential PET-OMat, first guess at the structure, which DFT may not use (14 atoms): 8 s on 4 vCPUs (Intel Xeon).", "The learned potential PET-OMat, screening and relaxations of candidate slabs, 5 runs (at most 96 atoms): from 86 s (1 face) to 4.8 min (15 faces) on 16 vCPUs, summing to 11 min.", "r²SCAN single point, 27 runs (spin-polarised): from 33 s (14 atoms, 136 k-points) to 13 min (126 atoms, 8 k-points, cell with vacuum) on 16 vCPUs, summing to 2.2 h.", "r²SCAN single point, 4 runs (spin-polarised, cell with vacuum): from 10 min (126 atoms, 18 k-points) to 47 min (126 atoms, 30 k-points) on 32 vCPUs (Intel Xeon), summing to 96 min.", "r²SCAN relaxation in a fixed cell, 7 runs (spin-polarised, cell with vacuum): from 2.4 min (42 atoms, 20 k-points, 2 steps) to 8.8 min (84 atoms, 7 k-points, 5 steps) on 16 vCPUs, summing to 41 min.", "r²SCAN relaxation in a fixed cell (126 atoms, 8 k-points, spin-polarised, cell with vacuum, 11 steps): 9.4 min on 32 vCPUs (AMD EPYC).", "HSE06 single point with band energies, 2 runs (14 atoms, 36 k-points, bands at 6 k-points, spin-polarised): 1.7 to 2.3 min each on 16 vCPUs (AMD EPYC).", "PBEsol+U single point, 6 runs (14 atoms, 10 k-points, spin-polarised): 20 to 25 s each on 4 vCPUs (AMD EPYC), summing to 2.4 min.", "PBEsol+U search for the lowest filling of the orbitals (14 atoms, 10 k-points, spin-polarised, light settings): 24 s on 4 vCPUs (AMD EPYC).", "r²SCAN single point with band energies (14 atoms, 36 k-points, bands at 1 k-point, spin-polarised): 30 s on 4 vCPUs (AMD EPYC).", "r²SCAN single point with band energies (14 atoms, 80 k-points, bands at 1 k-point, spin-polarised): 23 s on 16 vCPUs (AMD EPYC).", "HSE06 single point (42 atoms, 12 k-points, spin-polarised, cell with vacuum): 18 min on 16 vCPUs (AMD EPYC).", "Together these used 111 vCPU-hours.", "These runs were for 8 cuts of its faces together."]}}